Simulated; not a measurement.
{"material": "Fm-3m HfO₂(111) on Fdd2 Ba₃P₄(100)", "family": "junctions of semiconductors and insulators", "design": {"substrate": "Ba3P4", "film": "HfO2 Fm-3m", "fit": 1}, "method": "One abrupt interface between two stoichiometric slabs in vacuum, at 0 K, with the film strained to the substrate. Indices are on the axes of each space group's standard setting. Each crystal was relaxed beforehand in r²SCAN+rVV10 in VASP. The learned potential PET-MAD ranked its faces and endings, and with D3 chose the arrangement, and but for magnetic metals and some other magnets set the film's thinning and inner displacements and each slab's far face, which DFT holds as they are. r²SCAN+rVV10 in our DFT code (PAW, 480 eV, dipole correction) relaxed up to 6 Å on each side of the interface, and the same atoms of each slab alone, for up to three pairs of endings. The values are those of the pair with the highest work of separation less the cost of its two cuts, which is the potential's less what the bare slabs gain in DFT. Band edges are those of the unstrained bulk crystals in HSE06, plus any spin–orbit shift from r²SCAN in VASP, lined up by the atoms' potentials in each slab's middle, and followed to the interface along any field there.", "check_against_measurements": {"summary": "The valence offsets were compared with published measurements on 103 pairs, whatever face was measured, and the conduction offsets on 40, many of them derived from measured gaps. They were 0.91 and 0.93 eV off (root mean square). Half of the valence offsets were within 0.38 eV, but 19 missed by over 1 eV, and the worst by 3.9 eV. Sorted afterwards, those with a face that is said to be made neutral by a partly filled plane, or with a warning of a field, did no better than predicting no change, and those with a gap of over 6 eV were about 1.2 eV off. The work and the dipole are unchecked. About a fifth of the library was added after this comparison: most of its magnets, ordered alloys and semimetals, every crystal of over 24 atoms, and those with Pr, Nd or a noble gas.", "properties": {"valence offset": {"bar": "missed, with a mean error in a change of 0.92 eV, against a bar of 0.35 and 1.76 for predicting no change", "least_change_taken_as_resolved": "0.95 eV"}, "conduction offset": {"bar": "missed, with a mean error in a change of 0.70 eV, against a bar of 0.35 and 1.42 for predicting no change", "least_change_taken_as_resolved": "0.95 eV"}}}, "known_limit": "Our DFT code often warns that a k-mesh, which is shifted off Γ, lacks the crystal's symmetry. For 107 bulk crystals with that warning, the HSE06 gaps were within 0.1 eV of VASP's. Its effect on the slabs is untested.", "warnings": ["Nothing tests how far the two crystals would react in time, or whether this interface could be grown. Other faces, endings or oxygen contents can give very different values."], "caution": "Some of these results are doubtful; see the notes after them.", "substrate": {"formula": "Ba3P4", "space_group": "Fdd2", "lattice_lengths_A": [14.824, 18.217, 6.184], "face": "(100)", "cells_in_the_ending": 1, "outer_planes_before_relaxing": "P, P at 1.1 Å, Ba₃ at 2.3 Å (the cut goes through a plane of P₂, and leaves it partly filled, with P)", "on_the_relaxed_bare_face": "each element's outermost atom lies at a depth of 0.0 Å for P and 0.8 Å for Ba", "hse06_gap_eV": 1.07, "r2scan_rvv10_gap_without_spin_orbit_coupling_eV": 0.64, "spin_orbit_coupling_included": true, "bare_ionisation_energy_eV": 4.16, "bare_electron_affinity_eV": 3.09}, "film": {"formula": "HfO2", "space_group": "Fm-3m", "lattice_lengths_A": [5.038, 5.038, 5.038], "face": "(111)", "cells_in_the_ending": 1, "outer_planes_before_relaxing": "O, Hf at 0.7 Å, O at 1.5 Å, O at 2.9 Å", "on_the_relaxed_bare_face": "each element's outermost atom lies at a depth of 0.0 Å for O and 0.8 Å for Hf", "note": "The lattice lengths are the unstrained crystal's, and the bare levels the strained film's.", "hse06_gap_eV": 5.43, "r2scan_rvv10_gap_without_spin_orbit_coupling_eV": 4.29, "spin_orbit_coupling_included": true, "bare_ionisation_energy_eV": 7.78, "bare_electron_affinity_eV": 2.34}, "fit": "5 cells of HfO₂(111) on 1 of Ba₃P₄(100), with [1-21] along [001], in 56.3 Å² and 147 atoms; the film is strained by +2.3% and +0.2% in the plane and −1.3% along its normal", "values": {"valence_offset_eV": -4.0, "conduction_offset_eV": 0.36, "work_of_separation_J_per_m2": 0.64, "shortest_distance_across_A": 2.54, "interface_dipole_eV": -0.38, "alignment": "straddling (type I), with the lower conduction edge in Ba₃P₄ and the higher valence edge in Ba₃P₄"}, "standard_errors": {}, "definitions": {"valence_offset_eV": "The film's valence edge less the substrate's.", "conduction_offset_eV": "The film's conduction edge less the substrate's.", "work_of_separation_J_per_m2": "The energy to part the interface into two relaxed slabs, with the film still strained.", "shortest_distance_across_A": "The shortest distance between an atom of the substrate and one of the film.", "interface_dipole_eV": "How far joining raises the film's levels against the substrate's, from where a common vacuum level puts them."}, "search": ["the learned potential PET-MAD, with D3's dispersion, relaxed 32 placings, and has a work of separation of 1.01 J/m² for this one", "Ba₃P₄ ends, before relaxing and in one cell of its face, in P, P at 1.1 Å, Ba₃ at 2.3 Å (the cut goes through a plane of P₂, and leaves it partly filled, with P)", "HfO₂ ends, before relaxing and in one cell of its face, in O, Hf at 0.7 Å, O at 1.5 Å, O at 2.9 Å"], "other_endings": [], "bonding": "shortest distance across 2.54 Å (O–Ba, the film's atom first); contacts within 1.17 times their covalent radii and 0.7 Å of both atoms' shortest: O–Ba 12.4 per nm² at 2.54–3.29 Å, Hf–P 5.3 per nm² at 2.64–2.84 Å", "structure": {"cell_A": [[6.184, 0.0, 0.0], [3.092, 9.109, 0.0], [0.0, 0.0, 56.0]], "symbols": "P P Ba Ba Ba P P P P Ba Ba Ba P P P P Ba Ba Ba P P P P Ba Ba Ba P P P P Ba Ba Ba P P P P Ba Ba Ba P P O Hf O O Hf O O Hf O O Hf O O Hf O O Hf O O Hf O O Hf O O Hf O O Hf O O Hf O O Hf O O Hf O O Hf O O Hf O O Hf O O Hf O O Hf O O Hf O O Hf O O Hf O O Hf O O Hf O O Hf O O Hf O O Hf O O Hf O O Hf O O Hf O O Hf O O Hf O O Hf O O Hf O O Hf O O Hf O", "substrate_atoms": 42, "positions_from_the_learned_potential_A": [[4.9, 2.94, 7.01], [5.08, 4.74, 8.14], [5.09, 7.51, 9.23], [2.02, 3.93, 8.33], [4.99, 1.71, 9.69], [4.45, 4.7, 10.42], [1.82, 1.35, 10.55], [2.81, 6.13, 10.92], [3.12, 0.0, 11.75], [6.24, 5.98, 12.76], [0.0, 0.0, 12.85], [3.15, 3.08, 12.93], [6.15, 9.05, 14.01], [6.31, 3.16, 14.29], [4.77, 7.72, 15.12], [7.69, 4.5, 15.41], [7.78, 7.63, 16.48], [4.64, 4.55, 16.56], [1.6, 1.48, 16.64], [7.69, 4.61, 17.71], [4.77, 1.39, 17.99], [6.31, 5.95, 18.83], [6.15, 0.06, 19.11], [3.15, 6.03, 20.19], [3.1, 0.0, 20.27], [6.24, 3.08, 20.34], [9.24, 9.05, 21.42], [3.22, 3.16, 21.7], [7.86, 7.72, 22.54], [4.6, 4.5, 22.82], [4.67, 7.65, 23.81], [1.56, 4.57, 23.91], [4.56, 1.43, 24.02], [4.72, 4.53, 25.1], [1.29, 1.58, 25.62], [3.24, 5.95, 26.2], [5.85, 9.09, 26.31], [6.84, 5.04, 27.76], [8.85, 9.07, 27.74], [3.46, 2.77, 27.73], [5.56, 8.03, 28.2], [3.99, 6.33, 28.24], [6.5, 7.33, 48.99], [8.52, 7.34, 48.22], [7.52, 5.51, 47.51], [8.52, 7.34, 46.11], [7.49, 5.51, 45.38], [6.46, 7.33, 44.68], [7.46, 5.51, 43.21], [6.44, 7.33, 42.5], [8.51, 7.33, 41.79], [6.43, 7.33, 40.33], [8.5, 7.33, 39.63], [7.47, 5.51, 38.92], [8.5, 7.33, 37.46], [7.47, 5.51, 36.76], [6.44, 7.33, 36.05], [7.46, 5.59, 34.52], [6.37, 7.44, 33.89], [2.56, 7.37, 33.08], [6.97, 8.12, 31.64], [2.51, 7.21, 31.05], [7.26, 5.68, 30.41], [3.41, 5.51, 48.99], [5.43, 5.51, 48.22], [4.43, 3.69, 47.51], [5.43, 5.51, 46.11], [4.4, 3.69, 45.38], [3.37, 5.51, 44.68], [4.37, 3.69, 43.21], [3.35, 5.51, 42.5], [5.41, 5.51, 41.79], [3.34, 5.51, 40.33], [5.41, 5.51, 39.63], [4.38, 3.69, 38.92], [5.4, 5.51, 37.46], [4.38, 3.69, 36.76], [3.35, 5.51, 36.05], [4.44, 3.65, 34.46], [3.36, 5.49, 33.93], [5.48, 5.59, 33.02], [3.25, 5.37, 31.7], [5.3, 5.3, 31.01], [4.37, 3.65, 30.17], [3.41, 1.87, 48.99], [5.43, 1.87, 48.22], [4.43, 0.05, 47.51], [5.43, 1.87, 46.11], [4.4, 0.05, 45.38], [3.37, 1.87, 44.68], [4.37, 0.05, 43.21], [3.35, 1.87, 42.5], [5.41, 1.87, 41.79], [3.34, 1.87, 40.33], [5.41, 1.87, 39.63], [4.38, 0.05, 38.92], [5.4, 1.87, 37.46], [4.38, 0.05, 36.76], [3.35, 1.87, 36.05], [4.27, 0.0, 34.58], [3.26, 1.84, 33.87], [5.25, 1.53, 33.0], [3.03, 1.9, 31.67], [5.09, 1.86, 31.01], [4.0, 0.91, 29.57], [6.5, 3.69, 48.99], [2.34, 3.69, 48.22], [1.34, 1.87, 47.51], [2.34, 3.69, 46.11], [1.31, 1.87, 45.38], [6.46, 3.69, 44.68], [1.28, 1.87, 43.21], [6.44, 3.69, 42.5], [2.32, 3.69, 41.79], [6.43, 3.69, 40.33], [2.32, 3.69, 39.63], [1.29, 1.87, 38.92], [2.31, 3.69, 37.46], [1.29, 1.87, 36.76], [6.44, 3.69, 36.05], [1.19, 1.88, 34.54], [6.5, 3.79, 33.94], [2.31, 3.71, 33.27], [6.41, 3.47, 31.75], [2.18, 3.74, 31.02], [1.56, 3.12, 29.28], [0.32, 0.05, 48.99], [2.34, 0.05, 48.22], [4.43, 7.33, 47.51], [2.34, 0.05, 46.11], [4.4, 7.34, 45.38], [0.28, 0.05, 44.68], [4.37, 7.33, 43.21], [0.25, 0.05, 42.5], [2.32, 0.05, 41.79], [0.25, 0.05, 40.33], [2.32, 0.05, 39.63], [4.38, 7.33, 38.92], [2.31, 0.05, 37.46], [4.38, 7.33, 36.76], [0.26, 0.05, 36.05], [4.42, 7.29, 34.62], [0.23, 0.04, 34.0], [2.09, 0.01, 33.06], [0.25, 0.29, 30.67], [2.41, 0.01, 30.73], [4.63, 7.22, 30.85]], "relaxed_positions_A": [[4.9, 2.94, 7.01], [5.08, 4.74, 8.14], [5.09, 7.51, 9.23], [2.02, 3.93, 8.33], [4.99, 1.71, 9.69], [4.45, 4.7, 10.42], [1.82, 1.35, 10.55], [2.81, 6.13, 10.92], [3.12, 0.0, 11.75], [6.24, 5.98, 12.76], [0.0, 0.0, 12.85], [3.15, 3.08, 12.93], [6.15, 9.05, 14.01], [6.31, 3.16, 14.29], [4.77, 7.72, 15.12], [7.69, 4.5, 15.41], [7.78, 7.63, 16.48], [4.64, 4.55, 16.56], [1.6, 1.48, 16.64], [7.69, 4.61, 17.71], [4.77, 1.39, 17.99], [6.31, 5.95, 18.83], [6.15, 0.06, 19.11], [3.15, 6.03, 20.19], [3.1, 0.0, 20.27], [6.24, 3.08, 20.34], [9.24, 9.05, 21.42], [3.22, 3.16, 21.7], [7.86, 7.72, 22.54], [4.6, 4.5, 22.82], [4.5, 7.54, 24.09], [1.56, 4.58, 23.97], [4.47, 1.44, 24.02], [4.61, 4.45, 25.04], [1.28, 1.54, 25.63], [3.16, 6.32, 27.07], [5.74, 9.18, 26.57], [6.3, 5.64, 27.77], [8.71, 9.51, 27.88], [3.09, 3.1, 27.8], [5.41, 8.58, 28.64], [3.75, 7.03, 29.0], [6.43, 7.95, 49.21], [8.44, 7.96, 48.44], [7.45, 6.13, 47.73], [8.45, 7.96, 46.33], [7.42, 6.14, 45.6], [6.39, 7.96, 44.9], [7.39, 6.13, 43.43], [6.36, 7.95, 42.72], [8.43, 7.95, 42.01], [6.36, 7.95, 40.56], [8.43, 7.95, 39.85], [7.4, 6.13, 39.14], [8.42, 7.95, 37.68], [7.39, 6.13, 36.98], [6.37, 7.95, 36.27], [7.38, 6.19, 34.79], [6.33, 8.08, 34.01], [2.41, 7.96, 33.41], [6.93, 8.79, 31.94], [2.46, 7.85, 31.27], [7.17, 6.3, 30.72], [3.33, 6.13, 49.21], [5.35, 6.14, 48.44], [4.36, 4.31, 47.73], [5.35, 6.14, 46.33], [4.33, 4.31, 45.6], [3.3, 6.13, 44.9], [4.3, 4.31, 43.43], [3.27, 6.13, 42.72], [5.34, 6.13, 42.01], [3.27, 6.13, 40.56], [5.33, 6.13, 39.85], [4.31, 4.31, 39.14], [5.33, 6.13, 37.68], [4.3, 4.31, 36.98], [3.28, 6.13, 36.27], [4.37, 4.28, 34.75], [3.29, 6.12, 34.11], [5.41, 6.18, 33.28], [3.16, 5.99, 31.98], [5.19, 5.94, 31.19], [4.24, 4.27, 30.38], [3.33, 2.49, 49.21], [5.35, 2.49, 48.44], [4.36, 0.67, 47.73], [5.35, 2.49, 46.33], [4.33, 0.67, 45.6], [3.3, 2.49, 44.9], [4.3, 0.67, 43.43], [3.27, 2.49, 42.72], [5.34, 2.49, 42.01], [3.27, 2.49, 40.56], [5.33, 2.49, 39.85], [4.31, 0.67, 39.14], [5.33, 2.49, 37.68], [4.3, 0.67, 36.98], [3.28, 2.49, 36.27], [4.21, 0.63, 34.85], [3.16, 2.47, 34.05], [5.13, 2.17, 33.23], [2.92, 2.55, 31.89], [5.0, 2.5, 31.2], [3.95, 1.51, 29.81], [6.43, 4.31, 49.21], [2.26, 4.31, 48.44], [1.26, 2.49, 47.73], [2.26, 4.31, 46.33], [1.24, 2.49, 45.6], [6.39, 4.31, 44.9], [1.21, 2.49, 43.43], [6.36, 4.31, 42.72], [2.25, 4.31, 42.01], [6.36, 4.31, 40.56], [2.24, 4.31, 39.85], [1.22, 2.49, 39.14], [2.24, 4.31, 37.68], [1.21, 2.49, 36.98], [6.37, 4.31, 36.27], [1.07, 2.5, 34.81], [6.41, 4.43, 34.13], [2.23, 4.31, 33.53], [6.3, 4.11, 31.99], [2.05, 4.39, 31.15], [1.3, 3.69, 29.51], [0.24, 0.67, 49.21], [2.26, 0.67, 48.44], [4.36, 7.96, 47.73], [2.26, 0.67, 46.33], [4.33, 7.96, 45.6], [0.2, 0.67, 44.9], [4.3, 7.95, 43.43], [0.18, 0.67, 42.72], [2.25, 0.67, 42.01], [0.18, 0.67, 40.56], [2.24, 0.67, 39.85], [4.31, 7.95, 39.14], [2.24, 0.67, 37.68], [4.3, 7.95, 36.98], [0.19, 0.67, 36.27], [4.36, 7.92, 34.86], [0.13, 0.67, 34.2], [2.05, 0.69, 33.39], [0.19, 0.93, 31.03], [2.33, 0.65, 31.01], [4.59, 7.92, 31.44]], "largest_force_eV_per_A": 0.024}, "notes_on_the_results": {"warnings": ["Alone, the slab of Ba₃P₄ has states deep in its gap, as a face that isn't fully reconstructed does. Its bare levels, the dipole and the work may therefore be far from a real surface's, and so may the line-up where the crystals hardly bond.", "The joined cell has rearranged, moving an atom of P in Ba₃P₄ by 1.5 Å and an atom of O in HfO₂ by 1.6 Å, and another search could end elsewhere.", "The crystals have begun to react or mix, and the values include that. These atoms have lost at least half of their shortest bonds to their own crystal, and are bonded to the other: 1 O of HfO₂ (from Hf to Ba).", "Alone, the slab of Ba₃P₄ has rearranged, moving an atom of P by 2.9 Å. Its bare levels are that slab's, and the work is measured against it."]}, "run_times": ["structure search with the learned potential PET-MAD and D3 (147 atoms): 648 s on 16 vCPUs (AMD EPYC).", "r²SCAN+rVV10 potentials and edges of a bulk crystal in our DFT code, 2 runs (3 to 14 atoms): 7 to 18 s each on 16 vCPUs (Intel Xeon).", "HSE06 band edges of a bulk crystal in our DFT code, 2 runs (3 to 14 atoms): 8 to 19 s each on 16 vCPUs (AMD EPYC, Intel Xeon).", "r²SCAN+rVV10 relaxation of a slab in our DFT code, 4 runs (42 to 147 atoms): 68 to 2,351 s each on 16 vCPUs (Intel Xeon).", "r²SCAN+rVV10 single point of a slab in our DFT code, 3 runs (42 to 147 atoms): 35 to 241 s each on 16 vCPUs (Intel Xeon)."]}